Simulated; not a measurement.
{"formula": "Ba4Pd3O9", "space_group": "P1", "property": "magnetic ground state among collinear orders", "method": {"name": "r²SCAN", "program": "dft", "known_error": "On insulators without a U in our tests, it told rightly whether a magnet has a net moment or is an antiferromagnet in 124 of 135, missed measured ordered moments by 0.4 μB on average, and gave an order to 9 of 22 that really have none. Its competing phases and elements may have used any of our builds. Put on one zero, their energies agreed within 0.13 meV per atom in nine of ten, but about one magnetic run in fifty ended in another state."}, "notes": ["In our tests on compounds of Rh, Ir, Pd, Pt or Au with oxygen or a halogen, the gap in r²SCAN was typically 30 to 50% narrower than HSE06's, which may itself be too wide."], "values": {"magnetic_order": "none", "kind_of_order_is_decided_in_this_method": true, "net_moment_μB_per_formula_unit": 0.0}, "structure": {"cell": {"a": 8.42, "b": 10.1, "c": 10.129, "alpha": 60.42, "beta": 89.91, "gamma": 90.02}, "sites": [["Ba", "1a", 0, 0, 0], ["Ba", "1a", 0.0024, 0.7085, 0.656], ["Ba", "1a", 0.0033, 0.3719, 0.352], ["Ba", "1a", 0.2506, 0.0367, 0.3351], ["Ba", "1a", 0.2516, 0.3686, 0.6623], ["Ba", "1a", 0.2522, 0.6948, 0.9997], ["Ba", "1a", 0.4971, 0.6736, 0.6674], ["Ba", "1a", 0.5036, 0.3839, 0.3174], ["Ba", "1a", 0.5032, 0.0257, 0.0258], ["Ba", "1a", 0.748, 0.0599, 0.3373], ["Ba", "1a", 0.7516, 0.3417, 0.6885], ["Ba", "1a", 0.7533, 0.6931, 0.9837], ["Pd", "1a", 0.091, 0.7015, 0.3257], ["Pd", "1a", 0.1709, 0.0427, 0.6572], ["Pd", "1a", 0.3326, 0.3664, 0.9917], ["Pd", "1a", 0.4129, 0.7027, 0.324], ["Pd", "1a", 0.5092, 0.9672, 0.7298], ["Pd", "1a", 0.6557, 0.3653, 0.9929], ["Pd", "1a", 0.7521, 0.7002, 0.4004], ["Pd", "1a", 0.8478, 0.04, 0.6605], ["Pd", "1a", 0.9942, 0.2952, 0.0667], ["O", "1a", 0.0078, 0.0437, 0.5076], ["O", "1a", 0.0092, 0.1821, 0.6785], ["O", "1a", 0.009, 0.8758, 0.8095], ["O", "1a", 0.1797, 0.2105, 1.0009], ["O", "1a", 0.1796, 0.3751, 0.1363], ["O", "1a", 0.219, 0.53, 0.8197], ["O", "1a", 0.2505, 0.706, 0.4791], ["O", "1a", 0.251, 0.8534, 0.1803], ["O", "1a", 0.2534, 0.5523, 0.3305], ["O", "1a", 0.2846, 0.2159, 0.4933], ["O", "1a", 0.3221, 0.0345, 0.8126], ["O", "1a", 0.3254, 0.8999, 0.6461], ["O", "1a", 0.493, 0.2123, 0.1595], ["O", "1a", 0.4947, 0.3476, 0.8508], ["O", "1a", 0.4955, 0.5161, 0.9893], ["O", "1a", 0.5278, 0.7051, 0.151], ["O", "1a", 0.5637, 0.5482, 0.4767], ["O", "1a", 0.5664, 0.8508, 0.3324], ["O", "1a", 0.6947, 0.8928, 0.6525], ["O", "1a", 0.6983, 0.0236, 0.823], ["O", "1a", 0.7283, 0.2161, 0.4991], ["O", "1a", 0.7745, 0.5282, 0.8195], ["O", "1a", 0.8064, 0.2036, 0.0078], ["O", "1a", 0.8074, 0.3747, 0.1397], ["O", "1a", 0.9362, 0.8528, 0.3271], ["O", "1a", 0.9414, 0.5515, 0.4845], ["O", "1a", 0.9762, 0.6915, 0.1585]], "relaxed_in": "r²SCAN", "starting_structure": "a guess, made by putting other elements into another crystal's structure, and relaxing or resizing it with learned potentials"}, "ground_state": {"method": "r²SCAN", "program": "dft", "energy_above_hull_meV_per_atom": 0}, "notes_on_the_results": {"notes": ["No moments survive from a start with parallel spins."]}}